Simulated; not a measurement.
{"reaction": "WCl5 + Si2H6 → W(SiH3)Cl4 + SiH3Cl", "what": "Silylation in the gas: Cl on W changes places with SiH3 on the Si of Si2H6.", "about": "One reaction of two uncharged molecules in the gas. The first is a precursor for atomic layer or chemical vapour deposition, a fragment of one or the product of its earlier exchanges, and the other a co-reactant, etchant, by-product or radical that it may meet. Such reactions run where doses overlap, and are only analogues of those on a surface. The reaction was listed by rule, so the same pair may react faster in another way, and its molecules may never have been made. Each is taken as a monomer, though some, such as BH3 and many of Al's, dimerise. Formulas show which atoms are joined, and no multiple bonds.", "method": {"program": "PySCF 2.15.1, in Gaussian basis sets with density fitting. Elements beyond Kr have scalar-relativistic core potentials, and lighter ones no relativity.", "search": "The learned potential OrbMol-v2 searched each molecule's shapes, conformers and spins. It sought the path from random guesses with the bonds half made, and by drawing the free molecules together, and followed each saddle down on both sides. Isomers of one complex are taken to interconvert freely.", "structures": "The lowest few forms of each molecule and the lowest path's saddles were relaxed in ωB97X-D3(BJ), in def2-TZVP with def2-SVP on C and H. So were that path's intermediates, and the reactants' complex and the deepest one where the potential binds them by over 34 kJ/mol, in one whole spin. That functional also gave the harmonic vibrations (by finite differences), the dipoles, the Mayer bond orders and the Hirshfeld charges, whose free atoms are spherical, spin-restricted Hartree–Fock ones.", "energies": "Single points on those structures in def2-TZVPD, with no counterpoise correction. ωB97M-V is the main method, and each molecule has the spin that is lowest in it. Open shells are unrestricted, and so is a singlet saddle, pair's complex or molecule with a partly filled d shell, where ωB97X-D3(BJ) finds that lower. Those states were tested for stability only in that functional, from which the others start. The d⁰ molecules of Cr, Ru and Os were tested too, unless a doubt says otherwise, but are taken as open shells only where all four functionals prefer that by 8 kJ/mol or more, since exact exchange favours it. Other singlet molecules are restricted and untested. r²SCAN has no exact exchange, and usually puts barriers too low. Spin–orbit coupling is left out, but for the levels of free O, OH and halogen atoms, which are from separate first-order PBE0 runs in our DFT code.", "CCSD(T)": "On restricted Hartree–Fock orbitals with a frozen core, in def2-TZVPP, plus MP2's change on going to def2-QZVPP. It isn't extrapolated to a complete basis. Transition metals' outer s and p shells, and the d shells of Ga to Br and In to I, are correlated in these valence bases with no counterpoise correction, which overbinds their saddles and complexes (by up to 26 kJ/mol, or 39%, in a few tests in MP2).", "thermal_terms": "Ideal gases at 1 bar, of rigid rotors with unscaled harmonic vibrations, each in one conformer. The entropy of modes under about 100 cm⁻¹ is damped by Grimme's formula. All the methods share these terms.", "rates": "Transition-state theory from the free reactants over each saddle, with Eckart's tunnelling. That is in series with their meeting, as hard spheres 5 Å across, and with the products' parting, by detailed balance with such a meeting (or for a single product, with its falling apart at kT/h). They're forward rates, in the limit of high pressure, with any complex in a steady state. An error of 10 kJ/mol changes one eightfold at 300 °C. The shared entropies' error can be tenfold too, and isn't in the spread."}, "known_errors": ["Against measurements on small molecules, ωB97M-V missed three of our five marks. Its reaction enthalpies are off by 7 kJ/mol on average (8%) in 27 cases with no transition metal, which passed, and by 20 (24%) in 14 with one, which missed. Its 16 rates of abstraction are off threefold on average, which passed. Its 12 other rates are off twentyfold, and their changes between like cases by 106%, which missed. The worst are its only two of transition metals: Ti(NMe2)4 with NH3 is ten million times too slow, for no known reason, and Fe(CO)4 with H2, which changes spin, 20,000 times too fast. Its 20 activation energies are off by 7 kJ/mol (42%), which missed. In that order CCSD(T), which lacks that Ti case, is off by 6%, 16%, elevenfold, eightfold and 21%. Four more cases have no calculated rate. Nearly all the rates are of silanes and germanes, and none is of Mo, W, Ru, Rh or Ir, nor of an exchange between centres, a silylation, an addition to an oxo or a transfer of O.", "In 47 random cases with a rate, most of them small, a separate search from other random starts gave one over ten times higher in 1 (2%), by 300,000 times, and over ten times lower in 2.", "DFT refines only the potential's lowest saddle for a stage, unless that fails. "], "molecules": {"WCl5": {"spin": "doublet", "reacting_bonds": ["W–Cl 2.30 Å, order 1.10"], "charges_e": ["W +0.51"], "dipole_D": 0.77, "symmetry_number": 6}, "Si2H6": {"spin": "singlet", "reacting_bonds": ["Si–Si 2.33 Å, order 0.95"], "charges_e": ["Si +0.20"], "dipole_D": 0.0, "symmetry_number": 6}, "W(SiH3)Cl4": {"spin": "doublet", "reacting_bonds": ["W–Si 2.54 Å, order 0.95"], "charges_e": ["W +0.41"], "dipole_D": 1.58, "symmetry_number": 1}, "SiH3Cl": {"spin": "singlet", "reacting_bonds": ["Si–Cl 2.05 Å, order 1.13"], "charges_e": ["Si +0.34"], "dipole_D": 1.34, "symmetry_number": 3}}, "reaction_enthalpy_at_298_K_kJ_mol": {"ωB97M-V": -27.1, "PW6B95-D3(BJ)": -15.6, "PBE0-D3(BJ)": -12.4, "r²SCAN-D4": -3.2, "CCSD(T)": -19.0, "range": "23.9 kJ/mol, 155% of their mean size", "signs": "agree"}, "of_which_zero_point_kJ_mol": 3.4, "reaction_entropy_at_298_K_J_mol_K": 16.6, "ωB97M-V_reaction_free_energy_at_1_bar_kJ_mol": {"100 °C": -33.0, "200 °C": -34.3, "300 °C": -35.4, "400 °C": -36.5}, "paths": [{"whole_spin": "doublet", "tries": 216, "path": "The lowest found. A lower one may exist.", "stages": [{"saddle_between": "the reactants' complex and the products' complex, by descents in DFT", "imaginary_mode_cm-1": "200i", "enthalpy_over_the_free_reactants_at_298_K_kJ_mol": {"ωB97M-V": 113.1, "PW6B95-D3(BJ)": 92.2, "PBE0-D3(BJ)": 93.1, "r²SCAN-D4": 96.0, "range": "20.9 kJ/mol, 21% of their mean size", "signs": "agree"}, "of_which_zero_point_kJ_mol": 7.1, "entropy_at_298_K_J_mol_K": -173.3, "parting": ["W–Cl 2.57 Å, order 0.50", "Si–Si 2.53 Å, order 0.60"], "forming": ["W–Si 2.59 Å, order 0.69", "Si–Cl 2.24 Å, order 0.75"], "other_bonds_between_the_two": ["W–H 1.84 Å, order 0.43"], "charge_on_the_first_reactants_atoms_e": -0.06, "spin_on_them": 0.48, "structure_Å": "W 0.00 0.00 0.00; Cl 1.94 1.12 -0.44; Cl 0.54 -0.65 2.10; Cl -1.95 -1.66 0.24; Cl -1.23 1.01 -1.61; Cl 0.84 -1.79 -1.15; Si -3.56 -0.32 1.01; H -3.89 0.62 2.17; H -4.37 -1.49 1.41; H -4.06 0.30 -0.24; Si -1.70 1.34 1.42; H -1.47 1.47 2.87; H -2.38 2.55 0.89; H -0.19 1.63 0.84"}]}], "rates": {"°C": [100, 200, 300, 400], "log10_rate_constant_cm3_per_molecule_and_s": {"ωB97M-V": [-31.3, -27.8, -25.4, -23.8], "PW6B95-D3(BJ)": [-28.4, -25.5, -23.5, -22.2], "PBE0-D3(BJ)": [-28.5, -25.6, -23.6, -22.2], "r²SCAN-D4": [-28.9, -25.9, -23.9, -22.5], "range": [2.9, 2.3, 1.9, 1.6]}, "ωB97M-V_log10_chance_per_collision": [-21.8, -18.3, -16.0, -14.4], "ωB97M-V_limited_at_300_°C_by": "a saddle", "ωB97M-V_tunnelling_factor_at_the_highest_saddle": [1.0, 1.0, 1.0, 1.0]}, "doubts": ["An open 5d shell has strong spin–orbit coupling, which is left out, and can move these energies by tens of kJ/mol."], "run_times": ["search over shapes, conformers and spins, with the learned potential OrbMol-v2, 4 runs (5 to 9 atoms): 12 to 28 s each on 4 vCPUs (AMD EPYC, Intel Xeon).", "ωB97X-D3(BJ) relaxations and vibrations, and single points in four functionals, in PySCF (6 atoms): 1,793 s on 16 vCPUs (AMD EPYC).", "ωB97X-D3(BJ) relaxations and vibrations, and single points in four functionals, in PySCF, 2 runs (5 to 8 atoms): 37 to 60 s each on 4 vCPUs (AMD EPYC).", "ωB97X-D3(BJ) relaxations and vibrations, and single points in four functionals, in PySCF (9 atoms): 1,501 s on 8 vCPUs (AMD EPYC).", "search for a reaction's path, with the learned potential OrbMol-v2, 2 runs (14 atoms): 397 to 647 s each on 16 vCPUs (AMD EPYC).", "ωB97X-D3(BJ) saddle search and vibrations, and single points in four functionals, in PySCF (14 atoms): 6,793 s on 16 vCPUs (AMD EPYC).", "CCSD(T) in a triple-zeta basis, and MP2 in that and a quadruple-zeta one, in PySCF, 2 runs (6 to 9 atoms): 5,439 to 9,484 s each on 16 vCPUs (AMD EPYC).", "CCSD(T) in a triple-zeta basis, and MP2 in that and a quadruple-zeta one, in PySCF, 2 runs (5 to 8 atoms): 24 to 59 s each on 4 vCPUs (AMD EPYC)."]}